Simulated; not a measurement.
{"property": "migration barrier, by several methods", "host": "CaS", "host_structure": "rock-salt", "defect": "vacancy of S", "charge": 2, "unpaired_electrons": 0, "definition": "One hop of an atom of S into the fully charged vacancy, over the shortest distance between two sites of that element (in r²SCAN's perfect crystal, 4.03 Å), counted from the lower of its two ends. It had one elastic band, and no other path or form was sought, so it needn't be the barrier to long-range diffusion. That charge needn't be the stable one.", "in_every_method": "The structures are r²SCAN's, in fixed supercells on the host's r²SCAN lattice, and the other methods' values are at those. A method shares the doubts of those that it builds on. There is no zero-point, thermal or spin–orbit term, and the two functionals have no added dispersion term. The supercells have no spin polarisation. A charged cell has a uniform background, and no correction, which would nearly cancel in a barrier.", "check_against_measurements": "The measured barriers were in cubic halides, LiH, MgO and SrTiO₃, and all but one were under 1 eV, so they say little of other oxides, nitrides or higher charges, whose errors may be several times as large.", "methods": [{"method": "r²SCAN", "program": "dft", "how": "Plane-wave PAW DFT at 520 eV, in 216 sites. The structures were relaxed with Γ alone, and the value is from single points with one mean-value k-point.", "known_error": "It missed 18 measured barriers of vacancies in simple salts and oxides by 0.10 eV on average (at worst 0.34 too low).", "barrier_eV": 1.94, "energies_of_the_band's_images_as_relaxed_eV": [0.0, 0.37, 1.41, 1.93, 1.41, 0.37, 0.0]}, {"method": "HSE06", "program": "dft", "how": "r²SCAN's value, plus the change from r²SCAN to HSE06 in self-consistent single points, in 64 sites at 520 eV with one mean-value k-point.", "known_error": "It missed 18 measured barriers of vacancies in simple salts and oxides by 0.12 eV on average (at worst 0.38 too low).", "barrier_eV": 1.89}, {"method": "RPA+ on r²SCAN's orbitals", "program": "dft", "how": "r²SCAN's value, plus the change from r²SCAN to exact exchange with random-phase correlation and a local short-range correction, evaluated once on r²SCAN's orbitals. That is for the whole cell of 64 sites at 500 eV, without the cores' correlation, at the one k-point (½, ½, 0).", "known_error": "It missed 18 measured barriers of vacancies in simple salts and oxides by 0.09 eV on average (at worst 0.33 too low). Another k-point moved its change by up to 0.24 eV in a test with a small gap, and by 0.03 or less in four others.", "barrier_eV": 2.02, "each_run_with_its_scf": ["13.9 minutes on 32 vCPUs, with 18 GiB", "12.1 minutes on 32 vCPUs, with 18 GiB"]}, {"method": "RPA+ on HSE06's orbitals", "program": "dft", "how": "HSE06's value, plus the change from HSE06 to exact exchange with random-phase correlation and a local short-range correction, evaluated once on HSE06's orbitals. That is for the whole cell of 64 sites at 500 eV, without the cores' correlation, at the one k-point (½, ½, 0).", "known_error": "It missed 18 measured barriers of vacancies in simple salts and oxides by 0.09 eV on average (at worst 0.34 too low). Other k-points moved its change by up to 0.05 eV in five hops in Si and Ge.", "barrier_eV": 2.02, "each_run_with_its_scf": ["16.8 minutes on 32 vCPUs, with 21 GiB", "17.3 minutes on 32 vCPUs, with 21 GiB"]}, {"method": "CCSD(T) embedded in RPA+", "program": "dft", "how": "The value in RPA+ on HSE06's orbitals, plus the change when coupled cluster with singles, doubles and perturbative triples replaces it for 64 electrons on and around 1 S and 7 Ca, in the same cell and at the same k-point. It keeps about 8 to 11 virtual natural orbitals for each occupied one, with an MP2 correction for more. The rest of the crystal stays in RPA+.", "known_error": "It missed 18 measured barriers of vacancies in simple salts and oxides by 0.09 eV on average (at worst 0.34 too low). A larger region or more virtual orbitals moved it by up to 0.03 eV in five simple closed-shell hops.", "barrier_eV": 2.02, "each_run_with_its_scf_and_rpa": ["52.3 minutes on 32 vCPUs, with 39 GiB", "53.7 minutes on 32 vCPUs, with 39 GiB"]}], "warnings_in_those_runs": {"correlation_precision": "With these settings, the correlated method runs partly below double precision."}, "structures": {"about": "r²SCAN's places in the smaller cell, in Å, of the atoms near the change, at the minimum and then at the saddle, where like atoms are paired by nearness. A star marks CCSD(T)'s region.", "unit_cell_ang": [[5.696, 0.0, 0.0], [0.0, 5.696, 0.0], [0.0, 0.0, 5.696]], "supercell_ang": [[11.391, 0.0, 0.0], [0.0, 11.391, 0.0], [0.0, 0.0, 11.391]], "atoms": ["S* 0.00 0.00 0.00 → -1.37 0.03 1.37", "Ca* -2.80 0.00 -0.25 → -3.14 -0.01 -0.40", "Ca* 0.25 0.00 2.80 → 0.40 0.00 3.14", "Ca* 0.06 2.85 -0.06 → -0.07 2.89 0.07", "Ca* 0.06 -2.85 -0.06 → -0.07 -2.90 0.06", "Ca* 0.08 0.00 -2.90 → 0.03 0.00 -2.99", "Ca* 2.90 0.00 -0.08 → 2.99 0.00 -0.03", "Ca* -2.80 3.05 2.80 → -2.68 2.89 2.68"]}, "run_times": ["r²SCAN relaxation of the crystal, in the DFT code (8 atoms): 10 s on 16 vCPUs (AMD EPYC).", "r²SCAN relaxation, in the DFT code, 4 runs (63 to 215 atoms): 16 to 65 s each on 16 vCPUs (AMD EPYC).", "r²SCAN elastic band, in the DFT code, 2 runs (63 to 215 atoms): 37 to 146 s each on 32 vCPUs (AMD EPYC).", "r²SCAN single point, in the DFT code, 4 runs (63 to 215 atoms): 8 to 80 s each on 16 vCPUs (AMD EPYC).", "HSE06 single point, in the DFT code, 2 runs (63 atoms): 37 to 45 s each on 16 vCPUs (AMD EPYC).", "RPA+ single point on r²SCAN's orbitals, in the DFT code, 2 runs (63 atoms): 730 to 838 s each on 32 vCPUs (AMD EPYC).", "RPA+ single point on HSE06's orbitals, in the DFT code, 2 runs (63 atoms): 1,011 to 1,038 s each on 32 vCPUs (AMD EPYC).", "CCSD(T) within RPA+ single point on HSE06's orbitals, in the DFT code, 2 runs (63 atoms): 3,137 to 3,226 s each on 32 vCPUs (AMD EPYC)."]}